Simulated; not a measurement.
{"material": "P6₃mc MoN(10-11) on Pnma BaCu₂S₂(100)", "family": "metals on semiconductors and insulators", "design": {"substrate": "BaCu2S2", "film": "MoN", "fit": 1}, "method": "One abrupt interface between two stoichiometric slabs in vacuum, at 0 K, with the film strained to the substrate. Indices are on the axes of each space group's standard setting. Each crystal was relaxed beforehand in r²SCAN+rVV10 in VASP. The learned potential PET-MAD ranked its faces and endings, and with D3 chose the arrangement, and but for magnetic metals and some other magnets set the film's thinning and inner displacements and each slab's far face, which DFT holds as they are. r²SCAN+rVV10 in our DFT code (PAW, 480 eV, dipole correction) relaxed up to 6 Å on each side of the interface, and the same atoms of each slab alone, for up to three pairs of endings. The values are those of the pair with the highest work of separation less the cost of its two cuts, which is the potential's less what the bare slabs gain in DFT. Band edges are those of the unstrained bulk crystals in HSE06, plus any spin–orbit shift from r²SCAN in VASP, lined up by the atoms' potentials in each slab's middle, and followed to the interface along any field there.", "check_against_measurements": {"summary": "The barriers were compared with published measurements on 249 pairs, whatever face was measured and with a pair's two barriers related by its measured gap, and were 0.45 eV off for electrons and 0.53 for holes (root mean square), with the largest misses on wide gaps. Their differences between two substrates under one metal beat predicting none, though for electrons only narrowly without the gaps of over 5 eV, but those between two metals on one substrate didn't: they were 0.44 eV off against 0.38, though 70% of those measured at 0.2 eV or more had the right sign. The works were compared with those of 62 pairs, mostly from liquid drops on ceramics or glass and then raised by 28% (the median by which the solid metals' calculated surface energies exceed their liquids' measured surface tensions), and were 0.76 J/m² too high on average, most of all on nitrides, SiC and diamond, and their differences were worse than predicting none (1.04 against 0.54 J/m²). The dipole is unchecked. Where two metals' barriers were calculated to differ by 0.65 eV or more, the measured difference was typically a third of that, so a ranking of metals is the calculation's, and may not hold in real contacts. The 25 electron barriers that were calculated at 0.6 eV or less, with 1.5 eV or more for holes, were 0.5 eV too low on average. About a fifth of the library was added after this comparison: most of its magnets, ordered alloys and semimetals, every crystal of over 24 atoms, and those with Pr, Nd or a noble gas. Eleven electron barriers with those metals, seven of them Cr's, were then 0.77 eV off, or 0.43 without Cr on BN, which was 2.2 eV too low. Three more were stopped unfinished.", "properties": {"electron barrier": {"bar": "missed, with an error in a change of substrate of 0.63 eV, against a bar of 0.40 and 1.31 for predicting no change", "least_change_taken_as_resolved": "0.65 eV"}, "hole barrier": {"bar": "missed, with an error in a change of substrate of 0.80 eV, against a bar of 0.40 and 1.71 for predicting no change", "least_change_taken_as_resolved": "0.8 eV"}}, "failed": {"a barrier's change between two metals on one substrate": "an error of 0.44 eV, against a bar of 0.40 and 0.38 for predicting no change", "work of separation": "an error in a change of 1.04 J/m², against a bar of 0.45 and 0.54 for predicting no change"}}, "known_limit": "Against measurements of liquid metals on crystals with a gap, this method's works of separation did worse than predicting no change. They are those of ideal, clean faces, and can be many times the measured ones, above all on diamond, SiC and nitrides.", "warnings": ["Nothing tests how far the two crystals would react in time, or whether this interface could be grown. Other faces, endings or oxygen contents can give very different values."], "caution": "Some of these results are doubtful; see the notes after them.", "substrate": {"formula": "BaCu2S2", "space_group": "Pnma", "lattice_lengths_A": [9.189, 4.003, 10.32], "face": "(100)", "cells_in_the_ending": 1, "outer_planes_before_relaxing": "Cu₂, S at 0.6 Å, S at 0.9 Å, Cu₂ at 1.4 Å", "on_the_relaxed_bare_face": "each element's outermost atom lies at a depth of 0.0 Å for Cu, 0.2 Å for S and 2.7 Å for Ba", "hse06_gap_eV": 2.03, "r2scan_rvv10_gap_without_spin_orbit_coupling_eV": 1.29, "spin_orbit_coupling_included": true, "bare_ionisation_energy_eV": 5.65, "bare_electron_affinity_eV": 3.62}, "film": {"formula": "MoN", "space_group": "P6_3mc", "lattice_lengths_A": [5.733, 5.733, 5.637], "face": "(10-11)", "cells_in_the_ending": 1, "outer_planes_before_relaxing": "N₂, Mo₄N at 0.5 Å, N at 0.7 Å, Mo₄N₂ at 2.1 Å", "on_the_relaxed_bare_face": "each element's outermost atom lies at a depth of 0.0 Å for N and 0.4 Å for Mo", "note": "The lattice lengths are the unstrained crystal's, and the bare levels the strained film's.", "bare_work_function_eV": 3.85}, "fit": "2 cells of MoN(10-11) on 2 of BaCu₂S₂(100), with [11-2-3] along [010], in 82.6 Å² and 228 atoms; the film is strained by −0.4% and −3.7% in the plane and +1.7% along its normal", "values": {"electron_barrier_eV": 0.9, "hole_barrier_eV": 1.13, "work_of_separation_J_per_m2": 2.33, "shortest_distance_across_A": 1.95, "interface_dipole_eV": -0.68}, "standard_errors": {}, "definitions": {"electron_barrier_eV": "The substrate's conduction edge less the Fermi level.", "hole_barrier_eV": "The Fermi level less the substrate's valence edge.", "work_of_separation_J_per_m2": "The energy to part the interface into two relaxed slabs, with the film still strained.", "shortest_distance_across_A": "The shortest distance between an atom of the substrate and one of the film.", "interface_dipole_eV": "How far joining raises the film's levels against the substrate's, from where a common vacuum level puts them."}, "search": ["the learned potential PET-MAD, with D3's dispersion, relaxed 48 placings of 3 pairs of endings, and has a work of separation of 2.46 J/m² for this one", "BaCu₂S₂ ends, before relaxing and in one cell of its face, in Cu₂, S at 0.6 Å, S at 0.9 Å, Cu₂ at 1.4 Å", "MoN ends, before relaxing and in one cell of its face, in N₂, Mo₄N at 0.5 Å, N at 0.7 Å, Mo₄N₂ at 2.1 Å"], "other_endings": ["in the same DFT with BaCu₂S₂ ending in S, Ba₂ at 0.9 Å, S at 1.7 Å, Cu₂ at 2.5 Å, which ranks 0.74 J/m² behind: electron barrier 1.26 eV, hole barrier 0.77 eV, dipole +0.85 eV and work of separation 1.59 J/m², with a bare ionisation energy of 3.77 eV for BaCu₂S₂ and Mo–S nearest across (its joined cell's furthest atom, of S, moved 0.40 Å; less sure, for a field in a slab)", "in the same DFT with BaCu₂S₂ ending in Ba, S at 0.8 Å, Cu₂ at 1.6 Å, S at 2.0 Å (the cut goes through a plane of Ba₂, and leaves it partly filled, with Ba), which ranks 0.76 J/m² behind: electron barrier 1.25 eV, hole barrier 0.78 eV, dipole +1.17 eV and work of separation 1.57 J/m², with a bare ionisation energy of 3.46 eV for BaCu₂S₂ and N–Cu nearest across (its joined cell's furthest atom, of Cu, moved 2.23 Å; less sure, for a rearranged joined cell and the start of a reaction or of mixing)"], "bonding": "shortest distance across 1.95 Å (N–Cu, the film's atom first); contacts within 1.17 times their covalent radii and 0.7 Å of both atoms' shortest: N–Cu 6.1 per nm² at 1.95–2.28 Å, Mo–S 7.3 per nm² at 2.44–2.92 Å, Mo–Cu 7.3 per nm² at 2.60–3.12 Å", "structure": {"cell_A": [[-8.006, 0.0, 0.0], [-4.003, -10.32, 0.0], [0.0, 0.0, 50.4]], "symbols": "S Ba Ba S Cu Cu S S Cu Cu S Ba Ba S Cu Cu S S Cu Cu S Ba Ba S Cu Cu S S Cu Cu S Ba Ba S Cu Cu S S Cu Cu S Ba Ba S Cu Cu S S Cu Cu S Ba Ba S Cu Cu S S Cu Cu S Ba Ba S Cu Cu S S Cu Cu S Ba Ba S Cu Cu S S Cu Cu S Ba Ba S Cu Cu S S Cu Cu S Ba Ba S Cu Cu S S Cu Cu N N Mo Mo Mo Mo N N N N Mo Mo Mo Mo N N N N Mo Mo Mo Mo N N N N Mo Mo Mo Mo N N N N Mo Mo Mo Mo N N N N Mo Mo Mo Mo N N N N Mo Mo Mo Mo N N N N Mo Mo Mo Mo N N N N Mo Mo Mo Mo N N N N Mo Mo Mo Mo N N N N Mo Mo Mo Mo N N N N Mo Mo Mo Mo N N N N Mo Mo Mo Mo N N N N Mo Mo Mo Mo N N N N Mo Mo Mo Mo N N N N Mo Mo Mo Mo N N", "substrate_atoms": 100, "positions_from_the_learned_potential_A": [[-5.01, -5.57, 6.52], [-7.01, -3.52, 7.22], [-5.0, -8.39, 7.54], [-7.01, -0.4, 8.08], [-5.02, -5.57, 8.84], [-5.0, -1.2, 8.98], [-7.0, -6.9, 9.52], [-5.0, -3.42, 9.79], [-7.01, -9.21, 10.13], [-7.02, -4.68, 10.4], [-5.0, -9.92, 11.06], [-7.01, -1.82, 11.8], [-5.0, -6.99, 12.0], [-7.01, -4.74, 12.76], [-5.0, -9.87, 13.45], [-5.0, -4.0, 13.69], [-7.01, -8.59, 14.03], [-5.0, -1.73, 14.38], [-7.01, -6.32, 14.72], [-7.01, -0.45, 14.96], [-5.0, -5.58, 15.65], [-7.01, -3.33, 16.41], [-5.0, -8.49, 16.59], [-7.01, -0.42, 17.35], [-5.0, -5.61, 18.05], [-5.0, -1.16, 18.29], [-7.01, -6.89, 18.62], [-5.0, -3.43, 18.98], [-7.01, -9.16, 19.31], [-7.01, -4.71, 19.55], [-5.0, -9.9, 20.24], [-7.01, -1.83, 21.01], [-5.0, -6.99, 21.19], [-7.01, -4.74, 21.95], [-5.0, -9.87, 22.64], [-5.0, -4.0, 22.88], [-7.01, -8.59, 23.21], [-5.0, -1.73, 23.57], [-7.0, -6.38, 23.94], [-6.97, -0.44, 24.08], [-5.07, -5.62, 24.95], [-7.09, -3.34, 25.41], [-4.95, -8.58, 25.83], [-6.82, -0.39, 26.49], [-5.85, -5.56, 27.43], [-4.9, -0.97, 27.62], [-6.83, -7.49, 27.91], [-5.08, -3.33, 27.82], [-2.12, -0.65, 28.61], [-7.13, -3.67, 28.62], [-9.01, -5.57, 6.52], [-3.01, -3.52, 7.22], [-9.01, -8.39, 7.54], [-3.0, -0.4, 8.08], [-9.02, -5.57, 8.84], [-1.0, -1.2, 8.98], [-3.0, -6.9, 9.52], [-9.01, -3.42, 9.79], [-11.01, -9.21, 10.13], [-3.01, -4.68, 10.4], [-9.01, -9.92, 11.06], [-3.0, -1.82, 11.8], [-9.01, -6.99, 12.0], [-3.0, -4.74, 12.76], [-9.01, -9.87, 13.45], [-9.01, -4.0, 13.69], [-11.01, -8.59, 14.03], [-1.0, -1.73, 14.38], [-3.0, -6.32, 14.72], [-3.0, -0.45, 14.96], [-9.01, -5.58, 15.65], [-3.0, -3.33, 16.41], [-9.01, -8.49, 16.59], [-3.0, -0.42, 17.35], [-9.01, -5.61, 18.05], [-1.0, -1.16, 18.29], [-3.0, -6.89, 18.62], [-9.01, -3.43, 18.98], [-11.01, -9.16, 19.31], [-3.0, -4.71, 19.55], [-9.01, -9.9, 20.24], [-3.0, -1.83, 21.01], [-9.01, -6.99, 21.19], [-3.0, -4.74, 21.95], [-9.01, -9.87, 22.64], [-9.01, -4.0, 22.88], [-11.01, -8.59, 23.21], [-1.0, -1.73, 23.57], [-3.06, -6.39, 23.99], [-3.0, -0.48, 24.15], [-9.03, -5.57, 24.72], [-2.99, -3.39, 25.54], [-8.89, -8.41, 25.79], [-2.98, -0.47, 26.57], [-8.35, -6.0, 28.41], [-7.82, -1.31, 28.28], [-10.52, -7.11, 28.21], [-9.35, -3.99, 28.33], [-10.96, -9.38, 28.37], [-3.64, -5.15, 28.31], [-4.74, -8.68, 43.87], [-3.74, -6.1, 43.88], [-7.89, -0.18, 43.45], [-4.74, -2.8, 43.45], [-3.74, -0.22, 43.45], [-10.89, -7.92, 43.44], [-9.75, -9.81, 43.41], [-6.75, -2.06, 43.41], [-3.74, -1.68, 41.95], [-6.73, -9.43, 41.94], [-8.72, -8.71, 41.9], [-3.69, -6.15, 41.76], [-4.68, -8.71, 41.75], [-5.72, -0.97, 41.9], [-7.71, -0.25, 41.39], [-10.7, -8.0, 41.37], [-8.93, -10.1, 40.19], [-5.93, -2.36, 40.2], [-3.96, -1.63, 39.73], [-10.91, -9.41, 39.69], [-9.88, -6.79, 39.7], [-6.95, -9.37, 39.74], [-3.9, -6.08, 39.58], [-4.9, -8.66, 39.56], [-9.85, -8.3, 38.17], [-6.81, -0.58, 38.15], [-4.82, -10.18, 38.06], [-5.81, -2.48, 38.03], [-8.78, -10.13, 38.02], [-3.81, -7.54, 38.05], [-3.83, -1.68, 37.59], [-6.79, -9.45, 37.57], [-3.01, -6.39, 36.39], [-3.98, -8.98, 36.41], [-10.01, -8.22, 35.95], [-2.99, -0.56, 35.93], [-3.96, -3.07, 35.94], [-7.01, -0.52, 35.96], [-5.97, -2.37, 35.83], [-8.97, -10.1, 35.81], [-5.91, -9.75, 34.42], [-4.88, -7.19, 34.41], [-4.9, -1.31, 34.28], [-3.86, -9.08, 34.25], [-2.83, -6.43, 34.24], [-7.89, -9.01, 34.29], [-9.88, -8.31, 33.8], [-6.86, -0.59, 33.78], [-5.11, -2.67, 32.6], [-4.1, -0.11, 32.63], [-6.13, -9.68, 32.21], [-9.08, -7.14, 32.08], [-10.08, -9.68, 32.12], [-3.11, -1.98, 32.18], [-4.06, -8.98, 32.06], [-3.06, -6.39, 32.05], [-6.06, -0.86, 30.63], [-9.01, -8.64, 30.62], [-11.04, -7.88, 30.49], [-4.0, -0.21, 30.52], [-4.91, -2.72, 30.43], [-8.03, -0.15, 30.55], [-6.08, -9.73, 30.12], [-4.99, -7.17, 30.19], [-2.74, -3.52, 43.87], [-1.74, -0.94, 43.88], [-9.89, -5.34, 43.45], [-6.74, -7.96, 43.45], [-5.74, -5.38, 43.45], [-8.88, -2.76, 43.44], [-7.75, -4.65, 43.41], [-8.75, -7.22, 43.41], [-5.74, -6.84, 41.95], [-4.73, -4.27, 41.94], [-6.72, -3.55, 41.9], [-1.69, -0.99, 41.76], [-2.68, -3.54, 41.75], [-7.72, -6.13, 41.9], [-9.71, -5.41, 41.39], [-8.7, -2.84, 41.37], [-6.93, -4.94, 40.19], [-7.93, -7.52, 40.2], [-5.96, -6.79, 39.73], [-8.91, -4.25, 39.69], [-7.88, -1.63, 39.7], [-4.95, -4.21, 39.74], [-1.9, -0.92, 39.58], [-2.89, -3.5, 39.56], [-7.85, -3.14, 38.17], [-8.81, -5.74, 38.15], [-2.82, -5.02, 38.06], [-7.81, -7.64, 38.03], [-6.78, -4.97, 38.02], [-1.81, -2.38, 38.05], [-5.83, -6.84, 37.59], [-4.78, -4.29, 37.57], [-1.0, -1.23, 36.39], [-1.98, -3.82, 36.41], [-8.01, -3.06, 35.95], [-4.99, -5.72, 35.93], [-5.96, -8.23, 35.94], [-9.01, -5.68, 35.96], [-7.97, -7.53, 35.83], [-6.97, -4.94, 35.81], [-3.91, -4.59, 34.43], [-2.89, -2.03, 34.38], [-6.9, -6.47, 34.28], [-1.86, -3.92, 34.24], [-0.84, -1.27, 34.24], [-5.9, -3.85, 34.28], [-7.89, -3.15, 33.79], [-8.86, -5.74, 33.78], [-7.11, -7.85, 32.62], [-6.1, -5.27, 32.64], [-4.12, -4.51, 32.23], [-7.1, -1.99, 32.09], [-8.08, -4.52, 32.1], [-5.12, -7.15, 32.23], [-2.06, -3.84, 32.02], [-1.09, -1.25, 32.04], [-8.04, -6.03, 30.63], [-7.0, -3.48, 30.63], [-9.05, -2.7, 30.4], [-5.93, -5.4, 30.52], [-6.88, -7.88, 30.43], [-10.04, -5.29, 30.49], [-4.05, -4.6, 30.18], [-3.01, -1.98, 30.09]], "relaxed_positions_A": [[-5.01, -5.57, 6.52], [-7.01, -3.52, 7.22], [-5.0, -8.39, 7.54], [-7.01, -0.4, 8.08], [-5.02, -5.57, 8.84], [-5.0, -1.2, 8.98], [-7.0, -6.9, 9.52], [-5.0, -3.42, 9.79], [-7.01, -9.21, 10.13], [-7.02, -4.68, 10.4], [-5.0, -9.92, 11.06], [-7.01, -1.82, 11.8], [-5.0, -6.99, 12.0], [-7.01, -4.74, 12.76], [-5.0, -9.87, 13.45], [-5.0, -4.0, 13.69], [-7.01, -8.59, 14.03], [-5.0, -1.73, 14.38], [-7.01, -6.32, 14.72], [-7.01, -0.45, 14.96], [-5.0, -5.58, 15.65], [-7.01, -3.33, 16.41], [-5.0, -8.49, 16.59], [-7.01, -0.42, 17.35], [-5.0, -5.61, 18.05], [-5.0, -1.16, 18.29], [-7.01, -6.89, 18.62], [-5.0, -3.43, 18.98], [-7.01, -9.16, 19.31], [-7.01, -4.71, 19.55], [-5.0, -9.9, 20.24], [-7.01, -1.83, 21.01], [-5.0, -6.99, 21.19], [-7.01, -4.74, 21.95], [-5.0, -9.87, 22.64], [-5.0, -4.0, 22.88], [-7.01, -8.59, 23.21], [-5.0, -1.73, 23.57], [-7.0, -6.36, 23.92], [-6.97, -0.43, 24.1], [-5.07, -5.6, 24.91], [-7.09, -3.34, 25.44], [-4.95, -8.53, 25.87], [-6.87, -0.39, 26.5], [-5.87, -5.53, 27.53], [-4.92, -1.12, 27.31], [-6.83, -7.46, 27.98], [-5.09, -3.33, 27.91], [-2.15, -0.59, 28.66], [-7.14, -3.67, 28.7], [-9.01, -5.57, 6.52], [-3.01, -3.52, 7.22], [-9.01, -8.39, 7.54], [-3.0, -0.4, 8.08], [-9.02, -5.57, 8.84], [-1.0, -1.2, 8.98], [-3.0, -6.9, 9.52], [-9.01, -3.42, 9.79], [-11.01, -9.21, 10.13], [-3.01, -4.68, 10.4], [-9.01, -9.92, 11.06], [-3.0, -1.82, 11.8], [-9.01, -6.99, 12.0], [-3.0, -4.74, 12.76], [-9.01, -9.87, 13.45], [-9.01, -4.0, 13.69], [-11.01, -8.59, 14.03], [-1.0, -1.73, 14.38], [-3.0, -6.32, 14.72], [-3.0, -0.45, 14.96], [-9.01, -5.58, 15.65], [-3.0, -3.33, 16.41], [-9.01, -8.49, 16.59], [-3.0, -0.42, 17.35], [-9.01, -5.61, 18.05], [-1.0, -1.16, 18.29], [-3.0, -6.89, 18.62], [-9.01, -3.43, 18.98], [-11.01, -9.16, 19.31], [-3.0, -4.71, 19.55], [-9.01, -9.9, 20.24], [-3.0, -1.83, 21.01], [-9.01, -6.99, 21.19], [-3.0, -4.74, 21.95], [-9.01, -9.87, 22.64], [-9.01, -4.0, 22.88], [-11.01, -8.59, 23.21], [-1.0, -1.73, 23.57], [-3.07, -6.36, 23.96], [-2.99, -0.47, 24.14], [-9.03, -5.58, 24.71], [-2.98, -3.41, 25.59], [-8.91, -8.39, 25.85], [-2.95, -0.47, 26.57], [-8.34, -5.93, 28.46], [-7.92, -1.34, 28.28], [-10.51, -7.09, 28.32], [-9.35, -3.93, 28.39], [-11.04, -9.4, 28.41], [-3.64, -5.15, 28.39], [-4.72, -8.7, 43.98], [-3.72, -6.12, 43.98], [-7.86, -0.19, 43.55], [-4.72, -2.82, 43.55], [-3.72, -0.24, 43.55], [-10.86, -7.94, 43.55], [-9.73, -9.82, 43.52], [-6.73, -2.08, 43.51], [-3.72, -1.7, 42.05], [-6.71, -9.44, 42.05], [-8.7, -8.73, 42.0], [-3.66, -6.16, 41.86], [-4.66, -8.72, 41.86], [-5.7, -0.98, 42.0], [-7.68, -0.27, 41.49], [-10.67, -8.01, 41.48], [-8.91, -10.12, 40.3], [-5.91, -2.38, 40.3], [-3.93, -1.65, 39.83], [-10.88, -9.43, 39.79], [-9.86, -6.81, 39.81], [-6.92, -9.39, 39.84], [-3.87, -6.09, 39.69], [-4.87, -8.68, 39.66], [-9.83, -8.32, 38.27], [-6.79, -0.6, 38.25], [-4.8, -10.2, 38.16], [-5.78, -2.5, 38.14], [-8.76, -10.15, 38.12], [-3.79, -7.56, 38.15], [-3.8, -1.7, 37.7], [-6.76, -9.47, 37.67], [-2.98, -6.4, 36.5], [-3.96, -8.99, 36.51], [-9.98, -8.24, 36.05], [-2.97, -0.57, 36.03], [-3.94, -3.09, 36.05], [-6.99, -0.54, 36.06], [-5.95, -2.39, 35.93], [-8.95, -10.12, 35.91], [-5.91, -9.76, 34.51], [-4.87, -7.2, 34.51], [-4.87, -1.29, 34.36], [-3.87, -9.09, 34.36], [-2.82, -6.42, 34.34], [-7.89, -9.05, 34.36], [-9.9, -8.31, 33.9], [-6.86, -0.59, 33.88], [-5.11, -2.68, 32.72], [-4.02, -0.13, 32.74], [-6.08, -9.66, 32.3], [-9.07, -7.13, 32.19], [-10.08, -9.69, 32.24], [-3.11, -2.03, 32.3], [-4.03, -9.02, 32.15], [-3.04, -6.4, 32.14], [-6.04, -0.87, 30.74], [-9.02, -8.62, 30.74], [-11.04, -7.89, 30.56], [-3.98, -0.18, 30.68], [-4.92, -2.78, 30.56], [-8.03, -0.17, 30.59], [-6.09, -9.72, 30.2], [-5.0, -7.18, 30.28], [-2.72, -3.54, 43.98], [-1.72, -0.96, 43.98], [-9.87, -5.35, 43.55], [-6.72, -7.98, 43.55], [-5.72, -5.4, 43.55], [-8.86, -2.78, 43.55], [-7.73, -4.66, 43.52], [-8.73, -7.24, 43.51], [-5.72, -6.86, 42.05], [-4.71, -4.28, 42.05], [-6.7, -3.57, 42.0], [-1.66, -1.0, 41.86], [-2.66, -3.56, 41.86], [-7.7, -6.14, 42.0], [-9.68, -5.43, 41.49], [-8.67, -2.85, 41.48], [-6.91, -4.96, 40.3], [-7.91, -7.54, 40.3], [-5.93, -6.81, 39.83], [-8.88, -4.27, 39.79], [-7.86, -1.65, 39.81], [-4.92, -4.23, 39.84], [-1.87, -0.93, 39.69], [-2.87, -3.52, 39.66], [-7.83, -3.16, 38.27], [-8.79, -5.76, 38.25], [-2.8, -5.04, 38.16], [-7.78, -7.66, 38.14], [-6.76, -4.99, 38.12], [-1.79, -2.4, 38.15], [-5.8, -6.86, 37.7], [-4.76, -4.31, 37.67], [-0.98, -1.24, 36.5], [-1.96, -3.83, 36.51], [-7.98, -3.08, 36.05], [-4.97, -5.73, 36.03], [-5.94, -8.25, 36.05], [-8.99, -5.7, 36.06], [-7.95, -7.55, 35.93], [-6.95, -4.96, 35.91], [-3.91, -4.6, 34.52], [-2.87, -2.04, 34.49], [-6.87, -6.44, 34.36], [-1.87, -3.92, 34.35], [-0.83, -1.26, 34.34], [-5.89, -3.89, 34.36], [-7.9, -3.15, 33.9], [-8.85, -5.75, 33.89], [-7.09, -7.85, 32.72], [-6.03, -5.29, 32.72], [-4.07, -4.49, 32.32], [-7.11, -1.98, 32.19], [-8.08, -4.54, 32.23], [-5.1, -7.2, 32.32], [-2.02, -3.85, 32.12], [-1.09, -1.25, 32.13], [-8.02, -6.04, 30.71], [-7.03, -3.47, 30.73], [-9.07, -2.69, 30.5], [-5.92, -5.37, 30.65], [-6.89, -7.89, 30.53], [-10.03, -5.31, 30.59], [-4.03, -4.6, 30.27], [-3.07, -1.97, 30.19]], "largest_force_eV_per_A": 0.029}, "notes_on_the_results": {"warnings": ["The joined cell has rearranged, moving an atom of Cu in BaCu₂S₂ by 2.0 Å, and another search could end elsewhere.", "The crystals have begun to react or mix, and the values include that. These atoms have lost at least half of their shortest bonds to their own crystal, and are bonded to the other: 1 S of BaCu₂S₂ (from Cu to Mo) and 1 Cu of BaCu₂S₂ (from S to N)."]}, "run_times": ["structure search with the learned potential PET-MAD and D3 (228 atoms): 578 s on 16 vCPUs (AMD EPYC).", "r²SCAN+rVV10 potentials and edges of a bulk crystal in our DFT code (20 atoms): 8 s on 16 vCPUs (AMD EPYC).", "HSE06 band edges of a bulk crystal in our DFT code (20 atoms): 9 s on 60 vCPUs (AMD EPYC).", "r²SCAN+rVV10 relaxation of a slab in our DFT code, 7 runs (100 to 228 atoms): 138 to 2,015 s each on 16 vCPUs (Intel Xeon).", "r²SCAN+rVV10 single point of a slab in our DFT code, 3 runs (228 atoms): 396 to 626 s each on 60 vCPUs (AMD EPYC, Intel Xeon).", "r²SCAN+rVV10 single point of a slab in our DFT code, 4 runs (100 to 128 atoms): 146 to 265 s each on 16 vCPUs (AMD EPYC, Intel Xeon)."]}